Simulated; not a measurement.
{"formula": "Pd2HfSb", "space_group": "P6_3/mmc", "property": "orbital make-up of the electronic states", "method": {"name": "r²SCAN, with Löwdin's projections of the states", "program": "our DFT code", "known_error": "In our tests on 61 crystals, our DFT code and VASP agreed within 0.05 eV on a centre and 1 point on a share nine times in ten, but another choice of orbitals often changes a share by 10 to 60% of itself, and typically moves a centre by 0.1 eV, or by 0.3 for an early metal's d and 0.7 for a metal's p."}, "notes": ["Our DFT code projects the states on free atoms' orbitals, made orthogonal by Löwdin's method, and our own script averages over energy, so counts and shares are approximate.", "A shell's centre is the mean energy of the middle 80% of its filled states, over all its element's atoms, and its marks are the means around their 10% and 90% points. Its count includes its share of the bonds, so a formally empty shell has one too.", "Energies are from the Fermi level, and states are counted down to −12 eV, or −17 for Hf 5d, Sb 5s and Sb 5p. A shell may have gaps between its marks, so its centre is a mean and needn't be a level. Weight in a distant band can pull a mark far out, and the centre too.", "Densities of states are of both spins, and are converged to about 5%, except beside narrow peaks and in dips. Those at the Fermi level are averaged over about 0.1 eV, so beside a steep edge they take in its tail.", "The rest of the states lies in shells that aren't named, such as most elements' outer s, or in no orbital, as between the atoms. Most metals' empty p shells aren't projected on, so their neighbours' counts and shares take in part of that weight.", "These states are calculated without spin–orbit coupling, which would split Hf 5d and Sb 5p."], "structure": {"cell": {"a": 4.431, "c": 8.695}, "sites": [["Pd", "4f", "1/3", "2/3", 0.5951], ["Hf", "2c", "1/3", "2/3", 0.25], ["Sb", "2a", 0, 0, 0]], "relaxed_in": "r²SCAN", "starting_structure": "a guess, made by putting other elements into another crystal's structure, and relaxing or resizing it with learned potentials"}, "values": {"filled_shells": {"Pd 4d": {"electrons_per_atom": 9.3, "centre_eV": -3.8, "lower_mark_eV": -5.5, "upper_mark_eV": -2.0}, "Hf 5d": {"electrons_per_atom": 2.8, "centre_eV": -2.65, "lower_mark_eV": -6.4, "upper_mark_eV": -0.3}, "Sb 5s": {"electrons_per_atom": 1.5, "centre_eV": -10.47, "lower_mark_eV": -11.4, "upper_mark_eV": -4.2}, "Sb 5p": {"electrons_per_atom": 3.6, "centre_eV": -4.07, "lower_mark_eV": -6.5, "upper_mark_eV": -0.7}}, "states_at_the_fermi_level_per_eV_per_atom": 0.55, "mean_states_per_eV_per_atom_in_ranges_from_the_fermi_level": {"−1.5 to 0 eV": 0.54, "−0.3 to 0 eV": 0.63, "0 to 0.3 eV": 0.44, "0 to 1.5 eV": 0.27}, "shares_at_the_fermi_level_percent": {"Hf 5d": 44, "Pd 4d": 27, "Sb 5p": 20, "Sb 5s": 2, "the rest": 8}, "states_at_the_fermi_level_per_eV_per_atom_of_its_element": {"Pd 4d": 0.3, "Hf 5d": 0.96, "Sb 5s": 0.034, "Sb 5p": 0.43}}, "ground_state": {"method": "r²SCAN", "program": "our DFT code", "energy_above_hull_meV_per_atom": 131, "magnetic_order": "none"}, "notes_on_the_results": {"notes": ["Within 1.5 eV of the Fermi level the density of states, per eV and atom and averaged over about 0.1 eV, is highest (0.72) at −0.30 eV. It stays above half of that from −0.58 to +0.23 eV. Within 1.5 eV of the Fermi level it is lowest (0.080) at +1.00 eV."]}, "run_times": {"this_property": ["Our DFT code, r²SCAN single point with density of states (8 atoms, 324 k-points, 2,312-point k-mesh for the density of states): 87 s on 4 vCPUs (Intel Xeon)."]}}